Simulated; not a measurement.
{"reaction": "RhCl3 + N2O → RhOCl3 + N2", "what": "Oxidation in the gas: N2O gives its O to the metal.", "about": "One reaction of two uncharged molecules in the gas. The first is a precursor for atomic layer or chemical vapour deposition, a fragment of one or the product of its earlier exchanges, and the other a co-reactant, etchant, by-product or radical that it may meet. Such reactions run where doses overlap, and are only analogues of those on a surface. The reaction was listed by rule, so the same pair may react faster in another way, and its molecules may never have been made. Each is taken as a monomer, though some, such as BH3 and many of Al's, dimerise. Formulas show which atoms are joined, and no multiple bonds.", "method": {"program": "PySCF 2.15.1, in Gaussian basis sets with density fitting. Elements beyond Kr have scalar-relativistic core potentials, and lighter ones no relativity.", "search": "The learned potential OrbMol-v2 searched each molecule's shapes, conformers and spins. It sought the path from random guesses with the bonds half made, and by drawing the free molecules together, and followed each saddle down on both sides. Isomers of one complex are taken to interconvert freely.", "structures": "The lowest few forms of each molecule and the lowest path's saddles were relaxed in ωB97X-D3(BJ), in def2-TZVP with def2-SVP on C and H. So were that path's intermediates, and the reactants' complex and the deepest one where the potential binds them by over 34 kJ/mol, in one whole spin. That functional also gave the harmonic vibrations (by finite differences), the dipoles, the Mayer bond orders and the Hirshfeld charges, whose free atoms are spherical, spin-restricted Hartree–Fock ones.", "energies": "Single points on those structures in def2-TZVPD, with no counterpoise correction. ωB97M-V is the main method, and each molecule has the spin that is lowest in it. Open shells are unrestricted, and so is a singlet saddle, pair's complex or molecule with a partly filled d shell, where ωB97X-D3(BJ) finds that lower. Those states were tested for stability only in that functional, from which the others start. The d⁰ molecules of Cr, Ru and Os were tested too, unless a doubt says otherwise, but are taken as open shells only where all four functionals prefer that by 8 kJ/mol or more, since exact exchange favours it. Other singlet molecules are restricted and untested. r²SCAN has no exact exchange, and usually puts barriers too low. Spin–orbit coupling is left out, but for the levels of free O, OH and halogen atoms, which are from separate first-order PBE0 runs in our DFT code.", "CCSD(T)": "On restricted Hartree–Fock orbitals with a frozen core, in def2-TZVPP, plus MP2's change on going to def2-QZVPP. It isn't extrapolated to a complete basis. Transition metals' outer s and p shells, and the d shells of Ga to Br and In to I, are correlated in these valence bases with no counterpoise correction, which overbinds their saddles and complexes (by up to 26 kJ/mol, or 39%, in a few tests in MP2).", "thermal_terms": "Ideal gases at 1 bar, of rigid rotors with unscaled harmonic vibrations, each in one conformer. The entropy of modes under about 100 cm⁻¹ is damped by Grimme's formula. All the methods share these terms.", "rates": "Transition-state theory from the free reactants over each saddle, with Eckart's tunnelling. That is in series with their meeting, as hard spheres 5 Å across, and with the products' parting, by detailed balance with such a meeting (or for a single product, with its falling apart at kT/h). They're forward rates, in the limit of high pressure, with any complex in a steady state. An error of 10 kJ/mol changes one eightfold at 300 °C. The shared entropies' error can be tenfold too, and isn't in the spread."}, "known_errors": ["Against measurements on small molecules, ωB97M-V missed three of our five marks. Its reaction enthalpies are off by 7 kJ/mol on average (8%) in 27 cases with no transition metal, which passed, and by 20 (24%) in 14 with one, which missed. Its 16 rates of abstraction are off threefold on average, which passed. Its 12 other rates are off twentyfold, and their changes between like cases by 106%, which missed. The worst are its only two of transition metals: Ti(NMe2)4 with NH3 is ten million times too slow, for no known reason, and Fe(CO)4 with H2, which changes spin, 20,000 times too fast. Its 20 activation energies are off by 7 kJ/mol (42%), which missed. In that order CCSD(T), which lacks that Ti case, is off by 6%, 16%, elevenfold, eightfold and 21%. Four more cases have no calculated rate. Nearly all the rates are of silanes and germanes, and none is of Mo, W, Ru, Rh or Ir, nor of an exchange between centres, a silylation, an addition to an oxo or a transfer of O.", "In 47 random cases with a rate, most of them small, a separate search from other random starts gave one over ten times higher in 1 (2%), by 300,000 times, and over ten times lower in 2.", "DFT refines only the potential's lowest saddle for a stage, unless that fails. "], "molecules": {"RhCl3": {"spin": "singlet", "other_spins_over_it_kJ_mol": {"triplet": {"ωB97M-V": 8.6, "PW6B95-D3(BJ)": -3.1, "PBE0-D3(BJ)": -10.5, "r²SCAN-D4": -22.6}, "quintet": {"ωB97M-V": 30.4, "PW6B95-D3(BJ)": 22.2, "PBE0-D3(BJ)": 11.1, "r²SCAN-D4": -10.9}}, "charges_e": ["Rh +0.47"], "dipole_D": 2.44, "symmetry_number": 3}, "N2O": {"spin": "singlet", "reacting_bonds": ["N–O 1.18 Å, order 1.74"], "charges_e": ["N +0.22"], "dipole_D": 0.16, "symmetry_number": 1}, "RhOCl3": {"spin": "singlet", "reacting_bonds": ["Rh–O 1.63 Å, order 1.68"], "charges_e": ["Rh +0.65"], "dipole_D": 0.66, "symmetry_number": 3}, "N2": {"spin": "singlet", "dipole_D": 0.0, "symmetry_number": 2}}, "reaction_enthalpy_at_298_K_kJ_mol": {"ωB97M-V": -90.4, "PW6B95-D3(BJ)": -88.1, "PBE0-D3(BJ)": -83.0, "r²SCAN-D4": -135.7, "CCSD(T)": -155.5, "range": "72.5 kJ/mol, 66% of their mean size", "signs": "agree"}, "of_which_zero_point_kJ_mol": -6.1, "reaction_entropy_at_298_K_J_mol_K": -10.6, "ωB97M-V_reaction_free_energy_at_1_bar_kJ_mol": {"100 °C": -86.6, "200 °C": -85.9, "300 °C": -85.4, "400 °C": -84.9}, "paths": [{"whole_spin": "singlet", "tries": 616, "path": "The lowest found. A lower one may exist.", "stages": [{"saddle_between": "the reactants' complex and the products' complex, by descents in DFT", "imaginary_mode_cm-1": "725i", "enthalpy_over_the_free_reactants_at_298_K_kJ_mol": {"ωB97M-V": 104.0, "PW6B95-D3(BJ)": 105.3, "PBE0-D3(BJ)": 108.5, "r²SCAN-D4": 59.3, "CCSD(T)": 60.4, "range": "49.2 kJ/mol, 56% of their mean size", "signs": "agree"}, "of_which_zero_point_kJ_mol": -5.6, "entropy_at_298_K_J_mol_K": -131.3, "parting": ["N–O 1.65 Å, order 0.45"], "forming": ["Rh–O 1.85 Å, order 0.93"], "charge_on_the_first_reactants_atoms_e": -0.04, "structure_Å": "Rh 0.00 0.00 0.00; Cl 0.64 1.06 -1.80; Cl 0.12 -2.03 -0.87; Cl -2.03 0.76 0.04; N -0.43 3.75 1.61; N -0.31 2.71 1.31; O 0.57 1.33 1.15"}], "lowest_complexes_found": [{"what": "the reactants' complex", "enthalpy_over_the_free_reactants_at_298_K_kJ_mol": {"ωB97M-V": -49.7, "PW6B95-D3(BJ)": -37.7, "PBE0-D3(BJ)": -36.0, "r²SCAN-D4": -37.1, "range": "13.7 kJ/mol, 34% of their mean size", "signs": "agree"}, "entropy_at_298_K_J_mol_K": -141.0, "parting": ["N–O 1.20 Å, order 1.39"], "forming": ["Rh–O 2.26 Å, order 0.23"], "charge_on_the_first_reactants_atoms_e": -0.14}]}], "rates": {"°C": [100, 200, 300, 400], "log10_rate_constant_cm3_per_molecule_and_s": {"ωB97M-V": [-27.7, -24.5, -22.4, -20.9], "PW6B95-D3(BJ)": [-27.9, -24.7, -22.5, -21.0], "PBE0-D3(BJ)": [-28.3, -25.0, -22.8, -21.2], "r²SCAN-D4": [-21.5, -19.6, -18.3, -17.4], "CCSD(T)": [-21.6, -19.7, -18.4, -17.5], "range": [6.8, 5.4, 4.5, 3.8]}, "ωB97M-V_log10_chance_per_collision": [-18.3, -15.1, -13.1, -11.6], "ωB97M-V_limited_at_300_°C_by": "a saddle", "ωB97M-V_tunnelling_factor_at_the_highest_saddle": [1.4, 1.2, 1.2, 1.1]}, "doubts": ["N2O's saddles are easily missed. In 49 such reactions of carbonyls, half as many tries again raised three rates (6%) by two to six powers of ten, so a far faster path may exist.", "Some of these results are doubtful; see the notes after them."], "notes_on_the_results": {"doubts": ["RhCl3 is lower as a triplet in PW6B95-D3(BJ) (3 kJ/mol) and PBE0-D3(BJ) (10 kJ/mol) and r²SCAN-D4 (23 kJ/mol), but every method's values are for the singlet.", "RhCl3 is lower as a quintet in r²SCAN-D4 (11 kJ/mol), but every method's values are for the singlet.", "CCSD(T) is unsure for the singlet saddle, whose T1 diagnostic is 0.048."]}, "run_times": ["search over shapes, conformers and spins, with the learned potential OrbMol-v2, 4 runs (2 to 5 atoms): 12 to 29 s each on 4 vCPUs (AMD EPYC, Intel Xeon).", "ωB97X-D3(BJ) relaxations and vibrations, and single points in four functionals, in PySCF, 2 runs (4 to 5 atoms): 2,170 to 3,912 s each on 16 vCPUs (AMD EPYC).", "ωB97X-D3(BJ) relaxations and vibrations, and single points in four functionals, in PySCF, 2 runs (2 to 3 atoms): 9 to 39 s each on 4 vCPUs (AMD EPYC).", "search for a reaction's path, with the learned potential OrbMol-v2, 3 runs (7 atoms): 116 to 303 s each on 16 vCPUs (AMD EPYC, Intel Xeon).", "ωB97X-D3(BJ) saddle search and vibrations, and single points in four functionals, in PySCF (7 atoms): 1,185 s on 8 vCPUs (AMD EPYC).", "ωB97X-D3(BJ) relaxation of a complex, its vibrations, and single points in four functionals, in PySCF (7 atoms): 486 s on 8 vCPUs (AMD EPYC).", "CCSD(T) in a triple-zeta basis, and MP2 in that and a quadruple-zeta one, in PySCF (7 atoms): 1,351 s on 16 vCPUs (AMD EPYC).", "CCSD(T) in a triple-zeta basis, and MP2 in that and a quadruple-zeta one, in PySCF, 2 runs (4 to 5 atoms): 411 to 468 s each on 8 vCPUs (AMD EPYC).", "CCSD(T) in a triple-zeta basis, and MP2 in that and a quadruple-zeta one, in PySCF, 2 runs (2 to 3 atoms): 11 to 19 s each on 4 vCPUs (AMD EPYC)."]}